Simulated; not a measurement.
{"formula": "La2IrPt", "space_group": "P-3m1", "property": "Bader charges", "method": {"name": "r²SCAN, with Bader's analysis of the density", "program": "our DFT code", "known_error": "In our tests on over 100 crystals, our DFT code's and VASP's mean charges of an element differed by 0.01 e in the median, and by about 0.3 e at most, in perchlorates, where our DFT code's match a calculation with all the electrons."}, "notes": ["A Bader charge is not an oxidation state: in a salt it's usually smaller, and in an alloy it also counts how the atoms share the space.", "Our own script averages the atoms' charges, and gives any maximum of the density on a bond between two like atoms of a non-metal or metalloid to those atoms.", "Electrons between the atoms, as in an electride, count as an atom's unless the density has a maximum there.", "The values leave out spin–orbit coupling."], "values": {"mean_charges_e": {"La": 1.44, "Ir": -1.49, "Pt": -1.4}, "mean_basin_volumes_Å3": {"La": 22.7, "Ir": 28.8, "Pt": 29.4}}, "structure": {"cell": {"a": 4.568, "c": 5.728}, "sites": [["La", "2d", "1/3", "2/3", 0.2397], ["Ir", "1a", 0, 0, 0], ["Pt", "1b", 0, 0, 0.5]], "relaxed_in": "r²SCAN", "starting_structure": "a guess, made by putting other elements into another crystal's structure, and relaxing or resizing it with learned potentials"}, "ground_state": {"method": "r²SCAN", "program": "our DFT code", "energy_above_hull_meV_per_atom": 0, "magnetic_order": "none"}, "run_times": {"this_property": ["Our DFT code, r²SCAN single point with Bader charges (4 atoms, 2,304 k-points): 27 s on 4 vCPUs (AMD EPYC)."]}}